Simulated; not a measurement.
{"formula": "LaPt2Au3", "space_group": "Imm2", "property": "Bader charges", "method": {"name": "r²SCAN, with Bader's analysis of the density", "program": "our DFT code", "known_error": "In our tests on over 100 crystals, our DFT code's and VASP's mean charges of an element differed by 0.01 e in the median, and by about 0.3 e at most, in perchlorates, where our DFT code's match a calculation with all the electrons."}, "notes": ["A Bader charge is not an oxidation state: in a salt it's usually smaller, and in an alloy it also counts how the atoms share the space.", "Our own script averages the atoms' charges, and gives any maximum of the density on a bond between two like atoms of a non-metal or metalloid to those atoms.", "Electrons between the atoms, as in an electride, count as an atom's unless the density has a maximum there.", "The values leave out spin–orbit coupling."], "values": {"mean_charges_e": {"La": 1.75, "Pt": -0.46, "Au": -0.28}, "mean_basin_volumes_Å3": {"La": 19.1, "Pt": 19.2, "Au": 19.7}}, "structure": {"cell": {"a": 5.465, "b": 5.537, "c": 7.702}, "sites": [["La", "2a", 0, 0, 0], ["Pt", "4d", 0, 0.2493, 0.3681], ["Au", "2b", 0, 0.5, 0.7447], ["Au", "4c", 0.2486, 0, 0.6168]], "relaxed_in": "r²SCAN", "starting_structure": "a guess, made by putting other elements into another crystal's structure, and relaxing or resizing it with learned potentials"}, "ground_state": {"method": "r²SCAN", "program": "our DFT code", "energy_above_hull_meV_per_atom": 0, "magnetic_order": "none"}, "run_times": {"this_property": ["Our DFT code, r²SCAN single point with Bader charges (6 atoms, 9×9×9 k-mesh): 31 s on 4 vCPUs (AMD EPYC)."]}}